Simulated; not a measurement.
{"series": "Adsorption of H2S and the thiols, RSH, on bare monoclinic HfO₂(-111)", "what_changes": "the group R", "about": "These values are gathered from the members' own records, and the series may have further members that aren't given here. A pair of members is compared in the methods that have both. The methods disagree on it if two put it in opposite orders, each by more than any stated margin, and it's otherwise too close to tell if one is within that margin. Signs are counted likewise. A percentage is null where the mean size is within the margin. Agreement between methods doesn't show that they're right.", "quantities": [{"quantity": "adsorption energy, in eV", "methods_and_checks": ["Plane-wave PAW DFT, with one adsorbate in a periodic slab's cell. A learned potential proposed the poses, r²SCAN+rVV10 relaxed the best, and the other functionals took its lowest structure, which they relaxed again on metals and left as it was elsewhere, so another form may be lower in them. Each value is for the lowest structure found in which the adsorbate stays whole, counted from the clean slab and the free adsorbate, and is negative for binding. A member that reacted in every start, or in effect in its lowest structure, is missing. Reactions weren't searched for and no barrier was calculated, so a member with no remark on a lower product may be only metastable too. Members can also differ in their cell, as each one's coverage shows, and unlike surfaces in their slab's thickness and in how fully they're ended."], "members": [{"member": "H2S", "note": "0.8 per nm²; S bonded to the surface's Hf at 2.80 Å, hydrogen-bonded; the search also met a lower product of a reaction, at -1.61 eV in r²SCAN+rVV10; its class is unchecked against measurements", "r²SCAN+rVV10": -0.9, "rev-vdW-DF2": -0.8, "RPBE-D3": -0.73, "HSE06-D3": -0.94, "ωB97M-V": -0.85}, {"member": "MeSH", "note": "0.8 per nm²; S bonded to the surface's Hf at 2.76 Å, hydrogen-bonded; the search also met a lower product of a reaction, at -1.65 eV in r²SCAN+rVV10; its class is unchecked against measurements", "r²SCAN+rVV10": -1.12, "rev-vdW-DF2": -0.99, "RPBE-D3": -0.94, "HSE06-D3": -1.17, "ωB97M-V": -1.09}, {"member": "EtSH", "note": "0.8 per nm²; S bonded to the surface's Hf at 2.78 Å, hydrogen-bonded; the search also met a lower product of a reaction, at -1.69 eV in r²SCAN+rVV10; its class is unchecked against measurements", "r²SCAN+rVV10": -1.18, "rev-vdW-DF2": -1.03, "RPBE-D3": -1.0, "HSE06-D3": -1.25, "ωB97M-V": -1.15}, {"member": "BuSH", "note": "0.8 per nm²; S bonded to the surface's Hf at 2.78 Å, hydrogen-bonded; its class is unchecked against measurements", "r²SCAN+rVV10": -1.34, "rev-vdW-DF2": -1.16, "RPBE-D3": -1.15, "HSE06-D3": -1.45, "ωB97M-V": -1.33}], "agreement": {"margin": 0.05, "all methods": {"on_each_member's_sign": {"agree": 4, "disagree": 0}, "on_each_pair's_order": {"agree": 5, "disagree": 0, "too_close_to_tell": 1}}, "rev-vdW-DF2 against r²SCAN+rVV10": {"on_each_member's_sign": {"agree": 4, "disagree": 0}, "on_each_pair's_order": {"agree": 5, "disagree": 0, "too_close_to_tell": 1}, "mean_difference": 0.14, "mean_absolute_difference_as_percent_of_the_mean_size": 12.3, "mean_absolute_difference_in_changes_between_members_as_percent_of_their_mean_size": 18.8}, "RPBE-D3 against r²SCAN+rVV10": {"on_each_member's_sign": {"agree": 4, "disagree": 0}, "on_each_pair's_order": {"agree": 6, "disagree": 0}, "mean_difference": 0.18, "mean_absolute_difference_as_percent_of_the_mean_size": 15.9, "mean_absolute_difference_in_changes_between_members_as_percent_of_their_mean_size": 4.3}, "HSE06-D3 against r²SCAN+rVV10": {"on_each_member's_sign": {"agree": 4, "disagree": 0}, "on_each_pair's_order": {"agree": 6, "disagree": 0}, "mean_difference": -0.0675, "mean_absolute_difference_as_percent_of_the_mean_size": 5.9, "mean_absolute_difference_in_changes_between_members_as_percent_of_their_mean_size": 16.7}, "ωB97M-V against r²SCAN+rVV10": {"on_each_member's_sign": {"agree": 4, "disagree": 0}, "on_each_pair's_order": {"agree": 6, "disagree": 0}, "mean_difference": 0.03, "mean_absolute_difference_as_percent_of_the_mean_size": 2.6, "mean_absolute_difference_in_changes_between_members_as_percent_of_their_mean_size": 8.7}}}]}